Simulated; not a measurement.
{"material": "Cmcm TiSi₂(021) on Pnma YScO₃(100)", "family": "metals on semiconductors and insulators", "design": {"substrate": "YScO3", "film": "TiSi2 Cmcm", "fit": 1}, "method": "One abrupt interface between two stoichiometric slabs in vacuum, at 0 K, with the film strained to the substrate. Indices are on the axes of each space group's standard setting. Each crystal was relaxed beforehand in r²SCAN+rVV10 in VASP. The learned potential PET-MAD ranked its faces and endings, and with D3 chose the arrangement, and but for magnetic metals and some other magnets set the film's thinning and inner displacements and each slab's far face, which DFT holds as they are. r²SCAN+rVV10 in our DFT code (PAW, 480 eV, dipole correction) relaxed up to 6 Å on each side of the interface, and the same atoms of each slab alone, for up to three pairs of endings. The values are those of the pair with the highest work of separation less the cost of its two cuts, which is the potential's less what the bare slabs gain in DFT. Band edges are those of the unstrained bulk crystals in HSE06, plus any spin–orbit shift from r²SCAN in VASP, lined up by the atoms' potentials in each slab's middle, and followed to the interface along any field there.", "check_against_measurements": {"summary": "The barriers were compared with published measurements on 249 pairs, whatever face was measured and with a pair's two barriers related by its measured gap, and were 0.45 eV off for electrons and 0.53 for holes (root mean square), with the largest misses on wide gaps. Their differences between two substrates under one metal beat predicting none, though for electrons only narrowly without the gaps of over 5 eV, but those between two metals on one substrate didn't: they were 0.44 eV off against 0.38, though 70% of those measured at 0.2 eV or more had the right sign. The works were compared with those of 62 pairs, mostly from liquid drops on ceramics or glass and then raised by 28% (the median by which the solid metals' calculated surface energies exceed their liquids' measured surface tensions), and were 0.76 J/m² too high on average, most of all on nitrides, SiC and diamond, and their differences were worse than predicting none (1.04 against 0.54 J/m²). The dipole is unchecked. Where two metals' barriers were calculated to differ by 0.65 eV or more, the measured difference was typically a third of that, so a ranking of metals is the calculation's, and may not hold in real contacts. The 25 electron barriers that were calculated at 0.6 eV or less, with 1.5 eV or more for holes, were 0.5 eV too low on average. About a fifth of the library was added after this comparison: most of its magnets, ordered alloys and semimetals, every crystal of over 24 atoms, and those with Pr, Nd or a noble gas. Eleven electron barriers with those metals, seven of them Cr's, were then 0.77 eV off, or 0.43 without Cr on BN, which was 2.2 eV too low. Three more were stopped unfinished.", "properties": {"electron barrier": {"bar": "missed, with an error in a change of substrate of 0.63 eV, against a bar of 0.40 and 1.31 for predicting no change", "least_change_taken_as_resolved": "0.65 eV"}, "hole barrier": {"bar": "missed, with an error in a change of substrate of 0.80 eV, against a bar of 0.40 and 1.71 for predicting no change", "least_change_taken_as_resolved": "0.8 eV"}}, "failed": {"a barrier's change between two metals on one substrate": "an error of 0.44 eV, against a bar of 0.40 and 0.38 for predicting no change", "work of separation": "an error in a change of 1.04 J/m², against a bar of 0.45 and 0.54 for predicting no change"}}, "known_limit": "Against measurements of liquid metals on crystals with a gap, this method's works of separation did worse than predicting no change. They are those of ideal, clean faces, and can be many times the measured ones, above all on diamond, SiC and nitrides.", "warnings": ["Nothing tests how far the two crystals would react in time, or whether this interface could be grown. Other faces, endings or oxygen contents can give very different values."], "substrate": {"formula": "YScO3", "space_group": "Pnma", "lattice_lengths_A": [5.715, 7.888, 5.417], "face": "(100)", "cells_in_the_ending": 1, "outer_planes_before_relaxing": "O₂, YO at 0.8 Å, Sc₂ at 1.1 Å, YO at 1.4 Å", "on_the_relaxed_bare_face": "each element's outermost atom lies at a depth of 0.0 Å for O, 0.7 Å for Y and 0.9 Å for Sc", "hse06_gap_eV": 6.3, "r2scan_rvv10_gap_without_spin_orbit_coupling_eV": 5.03, "spin_orbit_coupling_included": true, "bare_ionisation_energy_eV": 7.09, "bare_electron_affinity_eV": 0.79}, "film": {"formula": "TiSi2", "space_group": "Cmcm", "lattice_lengths_A": [3.522, 13.501, 3.563], "face": "(021)", "cells_in_the_ending": 1, "outer_planes_before_relaxing": "Si, Si at 0.4 Å, Ti₂ at 1.2 Å, Si at 1.9 Å", "on_the_relaxed_bare_face": "each element's outermost atom lies at a depth of 0.0 Å for Si and 1.1 Å for Ti", "note": "The lattice lengths are the unstrained crystal's, and the bare levels the strained film's.", "bare_work_function_eV": 5.0}, "fit": "3 cells of TiSi₂(021) on 2 of YScO₃(100), with [3-12] along [01-1], in 85.5 Å² and 212 atoms; the film is strained by +3.3% and +2.5% in the plane and −1.1% along its normal", "values": {"electron_barrier_eV": 2.25, "hole_barrier_eV": 4.05, "work_of_separation_J_per_m2": 1.38, "shortest_distance_across_A": 1.73, "interface_dipole_eV": 1.97}, "standard_errors": {}, "definitions": {"electron_barrier_eV": "The substrate's conduction edge less the Fermi level.", "hole_barrier_eV": "The Fermi level less the substrate's valence edge.", "work_of_separation_J_per_m2": "The energy to part the interface into two relaxed slabs, with the film still strained.", "shortest_distance_across_A": "The shortest distance between an atom of the substrate and one of the film.", "interface_dipole_eV": "How far joining raises the film's levels against the substrate's, from where a common vacuum level puts them."}, "search": ["the learned potential PET-MAD, with D3's dispersion, relaxed 32 placings, and has a work of separation of 1.60 J/m² for this one", "YScO₃ ends, before relaxing and in one cell of its face, in O₂, YO at 0.8 Å, Sc₂ at 1.1 Å, YO at 1.4 Å", "TiSi₂ ends, before relaxing and in one cell of its face, in Si, Si at 0.4 Å, Ti₂ at 1.2 Å, Si at 1.9 Å"], "other_endings": [], "bonding": "shortest distance across 1.73 Å (Si–O, the film's atom first); contacts within 1.17 times their covalent radii and 0.7 Å of both atoms' shortest: Si–O 4.7 per nm² at 1.73–1.74 Å, Si–Sc 2.3 per nm² at 2.74–2.87 Å, Si–Y 2.3 per nm² at 3.31–3.44 Å, Ti–Y 4.7 per nm² at 3.33–3.97 Å", "structure": {"cell_A": [[5.417, 7.888, 0.0], [-5.417, 7.888, 0.0], [0.0, 0.0, 46.08]], "symbols": "O O Y O Sc Sc O Y O O O O Y O Sc Sc O Y O O O O Y O Sc Sc O Y O O O O Y O Sc Sc O Y O O O O Y O Sc Sc O Y O O O O Y O Sc Sc O Y O O O O Y O Sc Sc O Y O O O O Y O Sc Sc O Y O O O O Y O Sc Sc O Y O O O O Y O Sc Sc O Y O O O O Y O Sc Sc O Y O O O O Y O Sc Sc O Y O O O O Y O Sc Sc O Y O O O O Y O Sc Sc O Y O O Si Si Ti Ti Si Si Si Si Ti Ti Si Si Si Si Ti Ti Si Si Si Si Ti Ti Si Si Si Si Ti Ti Si Si Si Si Ti Ti Si Si Si Si Ti Ti Si Si Si Si Ti Ti Si Si Si Si Ti Ti Si Si Si Si Ti Ti Si Si Si Si Ti Ti Si Si Si Si Ti Ti Si Si", "substrate_atoms": 140, "positions_from_the_learned_potential_A": [[-1.98, 11.7, 7.07], [-1.98, 8.03, 7.07], [2.8, 5.92, 7.75], [0.57, 1.97, 7.52], [5.25, 8.0, 7.93], [-0.17, 3.83, 7.93], [-0.51, 13.81, 8.08], [-2.76, 9.86, 8.08], [1.57, 4.49, 9.03], [1.57, 7.35, 9.03], [-1.02, 11.32, 9.68], [-1.02, 8.39, 9.68], [0.15, 5.92, 10.34], [-3.43, 9.86, 10.35], [-2.74, 7.91, 10.71], [2.67, 3.92, 10.71], [3.39, 5.92, 10.96], [-0.11, 9.86, 11.1], [1.04, 4.48, 11.86], [1.05, 7.35, 11.86], [-1.68, 11.3, 12.47], [-1.68, 8.42, 12.47], [2.61, 5.92, 13.21], [0.7, 1.97, 13.25], [0.0, 0.0, 13.57], [-0.0, 3.94, 13.57], [-0.7, 13.8, 13.9], [-2.61, 9.86, 13.94], [1.68, 4.48, 14.67], [1.68, 7.36, 14.67], [-1.03, 11.3, 15.33], [-1.03, 8.42, 15.33], [0.1, 5.92, 16.07], [-3.41, 9.86, 16.1], [-2.71, 7.89, 16.43], [-2.71, 11.83, 16.43], [3.41, 5.92, 16.76], [-0.1, 9.86, 16.79], [1.03, 4.48, 17.53], [1.03, 7.36, 17.53], [-1.68, 11.3, 18.19], [-1.68, 8.42, 18.19], [2.61, 5.92, 18.92], [0.7, 1.97, 18.96], [0.0, 0.0, 19.29], [-0.0, 3.94, 19.29], [-0.7, 13.8, 19.61], [-2.61, 9.86, 19.65], [1.68, 4.48, 20.39], [1.68, 7.36, 20.39], [-1.02, 11.36, 21.11], [-1.06, 8.47, 20.99], [0.08, 5.93, 21.73], [-3.42, 9.91, 21.84], [-2.7, 7.93, 22.12], [2.7, 3.98, 22.14], [3.38, 5.92, 22.53], [-0.06, 9.84, 22.47], [0.99, 4.51, 23.23], [0.86, 7.52, 23.09], [-1.73, 11.54, 24.11], [-1.67, 8.66, 23.81], [2.96, 5.85, 24.78], [0.59, 2.03, 24.72], [-5.29, 7.88, 24.99], [-0.06, 4.11, 24.83], [-0.29, 13.8, 25.08], [-2.75, 10.0, 25.33], [1.6, 4.28, 26.07], [1.7, 7.48, 25.76], [-1.98, 3.81, 7.07], [3.43, 8.03, 7.07], [-2.62, 5.92, 7.75], [0.57, 9.86, 7.52], [-0.17, 8.0, 7.93], [-0.17, 11.72, 7.93], [-0.51, 5.92, 8.08], [2.65, 9.86, 8.08], [1.57, 12.38, 9.03], [-3.84, 7.35, 9.03], [-1.02, 3.44, 9.68], [4.4, 8.39, 9.68], [0.15, 13.81, 10.34], [1.99, 9.86, 10.35], [2.67, 7.91, 10.71], [2.67, 11.81, 10.71], [-2.03, 5.92, 10.96], [-0.11, 1.97, 11.1], [1.04, 12.37, 11.86], [-4.37, 7.35, 11.86], [-1.68, 3.41, 12.47], [3.73, 8.42, 12.47], [-2.81, 5.92, 13.21], [0.7, 9.86, 13.25], [-0.0, 7.89, 13.57], [-0.0, 11.83, 13.57], [-0.7, 5.92, 13.9], [2.81, 9.86, 13.94], [1.68, 12.36, 14.67], [-3.73, 7.36, 14.67], [-1.03, 3.41, 15.33], [4.39, 8.42, 15.33], [0.1, 13.8, 16.07], [2.01, 9.86, 16.1], [2.71, 7.89, 16.43], [2.71, 11.83, 16.43], [-2.01, 5.92, 16.76], [-0.1, 1.97, 16.79], [1.03, 12.36, 17.53], [-4.39, 7.36, 17.53], [-1.68, 3.41, 18.19], [3.73, 8.42, 18.19], [-2.81, 5.92, 18.92], [0.7, 9.86, 18.96], [-0.0, 7.89, 19.29], [-0.0, 11.83, 19.29], [-0.7, 5.92, 19.61], [2.81, 9.86, 19.65], [1.68, 12.36, 20.39], [-3.73, 7.36, 20.39], [-1.02, 3.4, 21.04], [4.38, 8.38, 21.07], [0.09, 13.79, 21.77], [2.06, 9.85, 21.84], [2.69, 7.85, 22.14], [-2.69, 3.92, 22.1], [-2.03, 5.93, 22.46], [-0.12, 1.93, 22.49], [1.05, 12.29, 23.24], [-4.38, 7.41, 23.19], [-1.68, 3.32, 23.88], [3.76, 8.3, 23.97], [-2.94, 5.83, 24.52], [0.6, 9.85, 24.69], [-0.13, 7.76, 24.83], [0.09, 11.81, 25.08], [-0.86, 5.92, 25.16], [2.66, 9.71, 25.28], [2.08, 11.99, 26.0], [-3.32, 7.66, 25.74], [0.92, 2.8, 39.01], [0.93, 6.47, 38.63], [-2.69, 9.05, 37.96], [2.73, 4.52, 37.76], [2.73, 7.19, 37.15], [0.92, 2.62, 36.71], [0.92, 4.9, 35.94], [-2.68, 8.07, 35.53], [-2.69, 10.7, 34.87], [2.73, 6.25, 34.61], [-4.49, 8.88, 34.0], [0.93, 4.22, 33.62], [0.93, 6.5, 32.8], [-2.7, 9.73, 32.42], [2.73, 4.45, 31.79], [2.72, 7.89, 31.57], [0.9, 2.65, 30.89], [0.9, 5.86, 30.5], [-2.69, 8.15, 29.77], [-2.67, 11.34, 29.28], [2.79, 6.15, 28.84], [0.9, 1.6, 28.56], [1.14, 4.41, 27.73], [1.24, 7.82, 27.4], [-0.88, 10.69, 39.01], [-0.88, 14.36, 38.63], [0.92, 9.05, 37.96], [0.92, 12.41, 37.76], [-4.49, 7.19, 37.15], [-0.88, 10.51, 36.71], [-0.88, 12.79, 35.94], [0.93, 8.07, 35.53], [0.92, 10.7, 34.87], [0.93, 14.14, 34.61], [-0.88, 8.88, 34.0], [-0.88, 12.11, 33.62], [-0.88, 14.39, 32.8], [0.93, 9.73, 32.43], [0.93, 12.34, 31.79], [-4.47, 7.89, 31.57], [-0.88, 10.48, 30.89], [-0.86, 13.71, 30.54], [0.92, 8.14, 29.78], [0.88, 11.38, 29.24], [0.87, 14.06, 28.75], [-0.88, 9.41, 28.43], [-0.94, 12.08, 27.78], [4.39, 7.86, 27.5], [2.73, 10.69, 39.01], [-2.69, 6.47, 38.63], [4.54, 9.05, 37.96], [-0.88, 4.52, 37.76], [-0.88, 7.19, 37.15], [2.73, 10.51, 36.71], [-2.69, 4.9, 35.94], [4.54, 8.07, 35.53], [-0.88, 2.82, 34.87], [-0.88, 6.25, 34.61], [2.73, 8.88, 34.0], [-2.69, 4.22, 33.62], [-2.69, 6.5, 32.8], [-0.88, 1.85, 32.44], [-0.88, 4.47, 31.79], [-0.88, 7.87, 31.57], [2.74, 10.57, 30.91], [-2.67, 5.86, 30.47], [4.54, 8.13, 29.79], [-0.86, 3.58, 28.99], [-0.86, 6.26, 28.63], [2.74, 9.53, 28.64], [-2.88, 4.26, 27.67], [-2.81, 7.82, 27.38]], "relaxed_positions_A": [[-1.98, 11.7, 7.07], [-1.98, 8.03, 7.07], [2.8, 5.92, 7.75], [0.57, 1.97, 7.52], [5.25, 8.0, 7.93], [-0.17, 3.83, 7.93], [-0.51, 13.81, 8.08], [-2.76, 9.86, 8.08], [1.57, 4.49, 9.03], [1.57, 7.35, 9.03], [-1.02, 11.32, 9.68], [-1.02, 8.39, 9.68], [0.15, 5.92, 10.34], [-3.43, 9.86, 10.35], [-2.74, 7.91, 10.71], [2.67, 3.92, 10.71], [3.39, 5.92, 10.96], [-0.11, 9.86, 11.1], [1.04, 4.48, 11.86], [1.05, 7.35, 11.86], [-1.68, 11.3, 12.47], [-1.68, 8.42, 12.47], [2.61, 5.92, 13.21], [0.7, 1.97, 13.25], [0.0, 0.0, 13.57], [0.0, 3.94, 13.57], [-0.7, 13.8, 13.9], [-2.61, 9.86, 13.94], [1.68, 4.48, 14.67], [1.68, 7.36, 14.67], [-1.03, 11.3, 15.33], [-1.03, 8.42, 15.33], [0.1, 5.92, 16.07], [-3.41, 9.86, 16.1], [-2.71, 7.89, 16.43], [-2.71, 11.83, 16.43], [3.41, 5.92, 16.76], [-0.1, 9.86, 16.79], [1.03, 4.48, 17.53], [1.03, 7.36, 17.53], [-1.68, 11.3, 18.19], [-1.68, 8.42, 18.19], [2.61, 5.92, 18.92], [0.7, 1.97, 18.96], [0.0, 0.0, 19.29], [0.0, 3.94, 19.29], [-0.7, 13.8, 19.61], [-2.61, 9.86, 19.65], [1.68, 4.48, 20.39], [1.68, 7.36, 20.39], [-1.03, 11.37, 21.09], [-1.06, 8.48, 20.97], [0.08, 5.92, 21.74], [-3.42, 9.91, 21.83], [-2.69, 7.94, 22.12], [2.69, 3.98, 22.18], [3.36, 5.92, 22.56], [-0.05, 9.86, 22.48], [0.92, 4.41, 23.17], [0.83, 7.54, 23.06], [-1.72, 11.55, 24.11], [-1.67, 8.68, 23.79], [3.05, 5.87, 24.9], [0.6, 2.02, 24.73], [-5.28, 7.89, 25.01], [-0.07, 4.1, 24.84], [-0.17, 13.79, 25.02], [-2.75, 10.02, 25.33], [1.61, 4.28, 26.06], [1.66, 7.48, 25.75], [-1.98, 3.81, 7.07], [3.43, 8.03, 7.07], [-2.62, 5.92, 7.75], [0.57, 9.86, 7.52], [-0.17, 8.0, 7.93], [-0.17, 11.72, 7.93], [-0.51, 5.92, 8.08], [2.65, 9.86, 8.08], [1.57, 12.38, 9.03], [-3.84, 7.35, 9.03], [-1.02, 3.44, 9.68], [4.4, 8.39, 9.68], [0.15, 13.81, 10.34], [1.99, 9.86, 10.35], [2.67, 7.91, 10.71], [2.67, 11.81, 10.71], [-2.03, 5.92, 10.96], [-0.11, 1.97, 11.1], [1.04, 12.37, 11.86], [-4.37, 7.35, 11.86], [-1.68, 3.41, 12.47], [3.73, 8.42, 12.47], [-2.81, 5.92, 13.21], [0.7, 9.86, 13.25], [0.0, 7.89, 13.57], [0.0, 11.83, 13.57], [-0.7, 5.92, 13.9], [2.81, 9.86, 13.94], [1.68, 12.36, 14.67], [-3.73, 7.36, 14.67], [-1.03, 3.41, 15.33], [4.39, 8.42, 15.33], [0.1, 13.8, 16.07], [2.01, 9.86, 16.1], [2.71, 7.89, 16.43], [2.71, 11.83, 16.43], [-2.01, 5.92, 16.76], [-0.1, 1.97, 16.79], [1.03, 12.36, 17.53], [-4.39, 7.36, 17.53], [-1.68, 3.41, 18.19], [3.73, 8.42, 18.19], [-2.81, 5.92, 18.92], [0.7, 9.86, 18.96], [0.0, 7.89, 19.29], [0.0, 11.83, 19.29], [-0.7, 5.92, 19.61], [2.81, 9.86, 19.65], [1.68, 12.36, 20.39], [-3.73, 7.36, 20.39], [-1.03, 3.38, 21.01], [4.38, 8.37, 21.06], [0.08, 13.79, 21.8], [2.06, 9.84, 21.82], [2.69, 7.85, 22.17], [-2.68, 3.92, 22.11], [-2.05, 5.93, 22.44], [-0.11, 1.94, 22.51], [1.05, 12.25, 23.21], [-4.38, 7.44, 23.17], [-1.69, 3.29, 23.87], [3.78, 8.29, 23.97], [-2.97, 5.84, 24.52], [0.61, 9.84, 24.67], [-0.14, 7.76, 24.81], [0.11, 11.79, 25.09], [-0.86, 5.92, 25.07], [2.66, 9.71, 25.31], [2.07, 11.99, 25.98], [-3.27, 7.69, 25.74], [0.93, 2.78, 39.04], [0.93, 6.45, 38.66], [-2.68, 9.03, 37.99], [2.73, 4.5, 37.79], [2.74, 7.17, 37.19], [0.93, 2.6, 36.75], [0.93, 4.88, 35.97], [-2.68, 8.05, 35.56], [-2.68, 10.68, 34.9], [2.74, 6.23, 34.65], [-4.49, 8.86, 34.03], [0.93, 4.2, 33.66], [0.93, 6.48, 32.84], [-2.69, 9.71, 32.42], [2.74, 4.46, 31.81], [2.73, 7.89, 31.56], [0.91, 2.66, 30.87], [0.89, 5.84, 30.53], [-2.68, 8.12, 29.74], [-2.66, 11.34, 29.23], [2.77, 6.15, 28.86], [0.89, 1.61, 28.56], [1.13, 4.42, 27.72], [1.24, 7.81, 27.4], [-0.88, 10.67, 39.04], [-0.88, 14.34, 38.66], [0.93, 9.03, 37.99], [0.93, 12.39, 37.79], [-4.49, 7.17, 37.19], [-0.88, 10.49, 36.75], [-0.88, 12.77, 35.97], [0.93, 8.05, 35.56], [0.93, 10.68, 34.9], [0.93, 14.12, 34.65], [-0.88, 8.86, 34.03], [-0.88, 12.09, 33.66], [-0.88, 14.37, 32.84], [0.94, 9.71, 32.43], [0.93, 12.36, 31.81], [-4.47, 7.88, 31.55], [-0.88, 10.49, 30.89], [-0.86, 13.74, 30.56], [0.91, 8.07, 29.74], [0.89, 11.38, 29.21], [0.91, 14.08, 28.78], [-0.87, 9.43, 28.45], [-0.94, 12.14, 27.74], [4.32, 7.79, 27.45], [2.73, 10.67, 39.04], [-2.68, 6.45, 38.66], [4.54, 9.03, 37.99], [-0.88, 4.5, 37.79], [-0.88, 7.17, 37.19], [2.74, 10.49, 36.75], [-2.68, 4.88, 35.97], [4.54, 8.05, 35.56], [-0.88, 2.8, 34.9], [-0.88, 6.23, 34.65], [2.73, 8.86, 34.03], [-2.68, 4.2, 33.66], [-2.68, 6.48, 32.84], [-0.88, 1.83, 32.42], [-0.88, 4.48, 31.83], [-0.88, 7.86, 31.56], [2.73, 10.59, 30.9], [-2.65, 5.85, 30.51], [4.54, 8.11, 29.75], [-0.87, 3.56, 28.9], [-0.87, 6.21, 28.62], [2.73, 9.54, 28.63], [-2.86, 4.24, 27.64], [-2.79, 7.81, 27.39]], "largest_force_eV_per_A": 0.027}, "run_times": ["structure search with the learned potential PET-MAD and D3 (212 atoms): 453 s on 16 vCPUs (AMD EPYC).", "r²SCAN+rVV10 potentials and edges of a bulk crystal in our DFT code (20 atoms): 13 s on 16 vCPUs (AMD EPYC).", "HSE06 band edges of a bulk crystal in our DFT code (20 atoms): 14 s on 60 vCPUs (AMD EPYC).", "r²SCAN+rVV10 relaxation of a slab in our DFT code, 3 runs (72 to 212 atoms): 82 to 1,050 s each on 16 vCPUs (AMD EPYC, Intel Xeon).", "r²SCAN+rVV10 single point of a slab in our DFT code (212 atoms): 238 s on 60 vCPUs (AMD EPYC).", "r²SCAN+rVV10 single point of a slab in our DFT code, 2 runs (72 to 140 atoms): 40 to 141 s each on 16 vCPUs (AMD EPYC)."]}